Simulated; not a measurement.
{"material": "Pm-3m BaZrO₃(110) on P2₁2₁2₁ BaSiO₃(001)", "family": "junctions of semiconductors and insulators", "design": {"substrate": "BaSiO3", "film": "BaZrO3", "fit": 1}, "method": "One abrupt interface between two stoichiometric slabs in vacuum, at 0 K, with the film strained to the substrate. Indices are on the axes of each space group's standard setting. Each crystal was relaxed beforehand in r²SCAN+rVV10 in VASP. The learned potential PET-MAD ranked its faces and endings, and with D3 chose the arrangement, and but for magnetic metals and some other magnets set the film's thinning and inner displacements and each slab's far face, which DFT holds as they are. r²SCAN+rVV10 in our DFT code (PAW, 480 eV, dipole correction) relaxed up to 6 Å on each side of the interface, and the same atoms of each slab alone, for up to three pairs of endings. The values are those of the pair with the highest work of separation less the cost of its two cuts, which is the potential's less what the bare slabs gain in DFT. Band edges are those of the unstrained bulk crystals in HSE06, plus any spin–orbit shift from r²SCAN in VASP, lined up by the atoms' potentials in each slab's middle, and followed to the interface along any field there.", "check_against_measurements": {"summary": "The valence offsets were compared with published measurements on 103 pairs, whatever face was measured, and the conduction offsets on 40, many of them derived from measured gaps. They were 0.91 and 0.93 eV off (root mean square). Half of the valence offsets were within 0.38 eV, but 19 missed by over 1 eV, and the worst by 3.9 eV. Sorted afterwards, those with a face that is said to be made neutral by a partly filled plane, or with a warning of a field, did no better than predicting no change, and those with a gap of over 6 eV were about 1.2 eV off. The work and the dipole are unchecked. About a fifth of the library was added after this comparison: most of its magnets, ordered alloys and semimetals, every crystal of over 24 atoms, and those with Pr, Nd or a noble gas.", "properties": {"valence offset": {"bar": "missed, with a mean error in a change of 0.92 eV, against a bar of 0.35 and 1.76 for predicting no change", "least_change_taken_as_resolved": "0.95 eV"}, "conduction offset": {"bar": "missed, with a mean error in a change of 0.70 eV, against a bar of 0.35 and 1.42 for predicting no change", "least_change_taken_as_resolved": "0.95 eV"}}}, "warnings": ["Nothing tests how far the two crystals would react in time, or whether this interface could be grown. Other faces, endings or oxygen contents can give very different values."], "caution": "Some of these results are doubtful; see the notes after them.", "substrate": {"formula": "BaSiO3", "space_group": "P2_12_12_1", "lattice_lengths_A": [4.569, 5.577, 12.419], "face": "(001)", "cells_in_the_ending": 1, "outer_planes_before_relaxing": "O, Ba at 0.3 Å, SiO at 1.0 Å, O at 1.5 Å", "on_the_relaxed_bare_face": "each element's outermost atom lies at a depth of 0.0 Å for O, 0.3 Å for Ba and 1.1 Å for Si", "hse06_gap_eV": 6.46, "r2scan_rvv10_gap_without_spin_orbit_coupling_eV": 5.34, "spin_orbit_coupling_included": true, "bare_ionisation_energy_eV": 6.36, "bare_electron_affinity_eV": -0.09}, "film": {"formula": "BaZrO3", "space_group": "Pm-3m", "lattice_lengths_A": [4.195, 4.195, 4.195], "face": "(110)", "cells_in_the_ending": 1, "outer_planes_before_relaxing": "O, BaZrO at 1.5 Å, O₂ at 3.0 Å (the cut goes through a plane of O₂, and leaves it partly filled, with O)", "on_the_relaxed_bare_face": "each element's outermost atom lies at a depth of 0.0 Å for O, 0.9 Å for Ba and 1.1 Å for Zr", "note": "The lattice lengths are the unstrained crystal's, and the bare levels the strained film's.", "hse06_gap_eV": 4.68, "r2scan_rvv10_gap_without_spin_orbit_coupling_eV": 3.74, "spin_orbit_coupling_included": true, "bare_ionisation_energy_eV": 6.98, "bare_electron_affinity_eV": 2.3}, "fit": "4 cells of BaZrO₃(110) on 4 of BaSiO₃(001), with [1-11] along [110], in 101.9 Å² and 260 atoms; the film is strained by +3.8% and −1.3% in the plane and −0.4% along its normal", "values": {"valence_offset_eV": 0.71, "conduction_offset_eV": -1.07, "work_of_separation_J_per_m2": 0.78, "shortest_distance_across_A": 2.27, "interface_dipole_eV": 1.33, "alignment": "straddling (type I), with the lower conduction edge in BaZrO₃ and the higher valence edge in BaZrO₃"}, "standard_errors": {}, "definitions": {"valence_offset_eV": "The film's valence edge less the substrate's.", "conduction_offset_eV": "The film's conduction edge less the substrate's.", "work_of_separation_J_per_m2": "The energy to part the interface into two relaxed slabs, with the film still strained.", "shortest_distance_across_A": "The shortest distance between an atom of the substrate and one of the film.", "interface_dipole_eV": "How far joining raises the film's levels against the substrate's, from where a common vacuum level puts them."}, "search": ["the learned potential PET-MAD, with D3's dispersion, relaxed 32 placings, and has a work of separation of 0.84 J/m² for this one", "BaSiO₃ ends, before relaxing and in one cell of its face, in O, Ba at 0.3 Å, SiO at 1.0 Å, O at 1.5 Å", "BaZrO₃ ends, before relaxing and in one cell of its face, in O, BaZrO at 1.5 Å, O₂ at 3.0 Å (the cut goes through a plane of O₂, and leaves it partly filled, with O)"], "other_endings": [], "bonding": "shortest distance across 2.27 Å (Zr–O, the film's atom first); contacts within 1.17 times their covalent radii and 0.7 Å of both atoms' shortest: Zr–O 2.0 per nm² at 2.27–2.28 Å, O–Ba 6.9 per nm² at 2.45–3.29 Å, Ba–O 1.0 per nm² at 2.77 Å, Zr–Ba 1.0 per nm² at 3.57 Å", "structure": {"cell_A": [[4.569, 5.577, 0.0], [-9.139, 11.153, 0.0], [0.0, 0.0, 51.2]], "symbols": "O Ba O Si O O Si O Ba O O Ba O Si O O Si O Ba O O Ba O Si O O Si O Ba O O Ba O Si O O Si O Ba O O Ba O Si O O Si O Ba O O Ba O Si O O Si O Ba O O Ba O Si O O Si O Ba O O Ba O Si O O Si O Ba O O Ba O Si O O Si O Ba O O Ba O Si O O Si O Ba O O Ba O Si O O Si O Ba O O Ba O Si O O Si O Ba O O Ba Zr O O O Ba Zr O O O Ba Zr O O O Ba Zr O O O Ba Zr O O O Ba Zr O O O Ba Zr O O O Ba Zr O O O Ba Zr O O O Ba Zr O O O Ba Zr O O O Ba Zr O O O Ba Zr O O O Ba Zr O O O Ba Zr O O O Ba Zr O O O Ba Zr O O O Ba Zr O O O Ba Zr O O O Ba Zr O O O Ba Zr O O O Ba Zr O O O Ba Zr O O O Ba Zr O O O Ba Zr O O O Ba Zr O O O Ba Zr O O O Ba Zr O O", "substrate_atoms": 120, "positions_from_the_learned_potential_A": [[-1.1, 7.85, 6.69], [-3.31, 9.37, 6.98], [-1.1, 10.73, 7.48], [-0.8, 6.7, 7.75], [-3.73, 6.75, 8.13], [-1.44, 7.09, 9.26], [-3.07, 7.23, 9.58], [-3.36, 8.8, 9.77], [-1.02, 10.11, 10.44], [-3.41, 6.24, 10.78], [-1.16, 9.01, 12.82], [-3.52, 7.33, 13.14], [-1.17, 6.02, 13.73], [-1.47, 10.05, 13.99], [-3.09, 9.93, 14.36], [-0.81, 9.58, 15.45], [-3.76, 9.47, 15.82], [-3.46, 7.92, 16.08], [-1.23, 6.61, 16.67], [-3.44, 10.51, 16.99], [-1.11, 7.83, 18.92], [-3.3, 9.49, 19.37], [-1.1, 10.83, 20.01], [-0.83, 6.63, 19.95], [-3.79, 6.99, 20.5], [-1.43, 6.96, 21.43], [-2.97, 7.33, 21.92], [-3.06, 8.91, 22.14], [-0.83, 10.3, 22.78], [-3.27, 6.23, 23.03], [-5.67, 7.85, 6.69], [-3.31, 14.95, 6.98], [-5.67, 10.73, 7.48], [-5.37, 6.7, 7.75], [-3.73, 12.33, 8.13], [-1.44, 12.67, 9.26], [-3.07, 12.81, 9.58], [-3.36, 14.38, 9.77], [-5.59, 10.11, 10.44], [-3.41, 11.82, 10.78], [-5.73, 9.01, 12.82], [-3.52, 12.91, 13.14], [-1.17, 11.6, 13.73], [-6.04, 10.05, 13.99], [-7.66, 9.93, 14.36], [-5.38, 9.58, 15.45], [-3.76, 15.05, 15.82], [-3.46, 13.49, 16.08], [-1.23, 12.19, 16.67], [-8.01, 10.51, 16.99], [-5.8, 7.78, 18.98], [-3.31, 15.02, 19.45], [-5.63, 10.63, 20.26], [-5.41, 6.82, 20.19], [-3.85, 11.98, 21.54], [-1.48, 12.94, 21.62], [-2.93, 12.99, 22.47], [-3.47, 14.48, 22.42], [-5.46, 9.93, 22.96], [-2.46, 12.48, 23.95], [-5.67, 13.42, 6.69], [1.26, 3.79, 6.98], [3.47, 5.15, 7.48], [-5.37, 12.28, 7.75], [0.84, 1.17, 8.13], [-6.01, 12.67, 9.26], [-7.64, 12.81, 9.58], [1.21, 3.23, 9.77], [3.54, 4.53, 10.44], [-7.98, 11.82, 10.78], [-5.73, 14.58, 12.82], [1.05, 1.76, 13.14], [-5.74, 11.6, 13.73], [3.1, 4.47, 13.99], [1.48, 4.36, 14.36], [-5.38, 15.16, 15.45], [0.81, 3.89, 15.82], [1.11, 2.34, 16.08], [-5.8, 12.19, 16.67], [1.13, 4.94, 16.99], [-5.24, 13.15, 19.41], [1.14, 3.79, 19.31], [3.33, 5.08, 19.82], [-5.28, 12.14, 20.64], [-8.5, 11.92, 21.0], [-6.25, 12.69, 21.87], [-7.84, 12.64, 22.35], [0.84, 3.02, 22.4], [3.21, 4.31, 22.58], [-8.03, 11.8, 23.72], [-1.1, 2.27, 6.69], [1.26, 9.37, 6.98], [-1.1, 5.15, 7.48], [-0.8, 1.13, 7.75], [0.84, 6.75, 8.13], [3.13, 7.09, 9.26], [1.5, 7.23, 9.58], [1.21, 8.8, 9.77], [-1.02, 4.53, 10.44], [1.16, 6.24, 10.78], [-1.16, 3.43, 12.82], [1.05, 7.33, 13.14], [3.4, 6.02, 13.73], [-1.47, 4.47, 13.99], [-3.09, 4.36, 14.36], [-0.81, 4.01, 15.45], [0.81, 9.47, 15.82], [1.11, 7.92, 16.08], [3.34, 6.61, 16.67], [-3.44, 4.94, 16.99], [-0.94, 2.11, 19.2], [1.15, 9.31, 19.24], [-1.22, 5.15, 19.48], [3.7, 6.55, 20.32], [0.79, 6.57, 20.31], [2.87, 6.96, 21.71], [1.2, 7.05, 21.88], [0.9, 8.63, 21.93], [-1.38, 4.34, 22.51], [0.76, 5.97, 22.96], [-5.2, 12.17, 44.51], [-4.63, 14.54, 43.55], [-6.73, 11.76, 43.42], [-6.46, 9.62, 43.49], [-8.56, 11.35, 42.21], [-5.72, 12.02, 41.77], [-6.32, 9.63, 40.49], [3.97, 5.47, 40.55], [-4.63, 14.52, 40.54], [-5.48, 12.08, 39.06], [-8.33, 11.38, 39.06], [-4.62, 14.52, 37.58], [-6.91, 11.73, 37.58], [-6.33, 9.64, 37.58], [-8.33, 11.38, 36.1], [-5.48, 12.08, 36.1], [-6.33, 9.64, 34.63], [3.95, 5.46, 34.63], [-4.62, 14.52, 34.63], [-5.48, 12.08, 33.15], [-8.33, 11.38, 33.15], [-4.62, 14.52, 31.67], [-6.91, 11.73, 31.67], [-6.33, 9.64, 31.67], [-8.33, 11.38, 30.19], [-5.48, 12.08, 30.19], [-6.33, 9.61, 28.66], [3.97, 5.47, 28.71], [-4.64, 14.52, 28.71], [-5.65, 12.03, 27.37], [-8.53, 11.34, 27.08], [-4.51, 14.41, 25.77], [-6.85, 11.8, 25.65], [-6.52, 9.63, 25.67], [-5.25, 12.06, 24.62], [2.8, 5.2, 44.51], [-1.2, 1.99, 43.55], [1.27, 4.79, 43.42], [1.54, 2.65, 43.49], [-0.57, 4.38, 42.21], [2.28, 5.05, 41.77], [1.68, 2.66, 40.49], [-1.74, 4.07, 40.55], [-1.2, 1.98, 40.54], [2.52, 5.11, 39.06], [-0.34, 4.41, 39.06], [-1.19, 1.97, 37.58], [1.09, 4.76, 37.58], [1.66, 2.67, 37.58], [-0.34, 4.41, 36.1], [2.52, 5.11, 36.1], [1.66, 2.67, 34.63], [-1.76, 4.06, 34.63], [-1.19, 1.97, 34.63], [2.52, 5.11, 33.15], [-0.34, 4.41, 33.15], [-1.19, 1.97, 31.67], [1.09, 4.76, 31.67], [1.66, 2.67, 31.67], [-0.34, 4.41, 30.19], [2.52, 5.11, 30.19], [1.71, 2.61, 28.72], [-1.71, 4.08, 28.69], [-1.19, 1.99, 28.7], [2.23, 5.07, 27.56], [-0.58, 4.38, 26.99], [-1.04, 1.92, 25.63], [1.27, 4.84, 25.9], [1.59, 2.71, 25.87], [2.92, 5.11, 24.88], [-2.91, 3.81, 44.51], [-2.35, 6.17, 43.55], [0.13, 8.97, 43.42], [0.39, 6.83, 43.49], [-1.71, 8.56, 42.21], [1.14, 9.23, 41.77], [0.53, 6.84, 40.49], [-2.88, 8.26, 40.55], [-2.35, 6.16, 40.54], [1.38, 9.29, 39.06], [-1.48, 8.6, 39.06], [-2.34, 6.16, 37.58], [-0.05, 8.94, 37.58], [0.52, 6.85, 37.58], [-1.48, 8.6, 36.1], [1.38, 9.29, 36.1], [0.52, 6.85, 34.63], [-2.91, 8.25, 34.63], [-2.34, 6.16, 34.63], [1.38, 9.29, 33.15], [-1.48, 8.6, 33.15], [-2.34, 6.16, 31.67], [-0.05, 8.94, 31.67], [0.52, 6.85, 31.67], [-1.48, 8.6, 30.19], [1.38, 9.29, 30.19], [0.54, 6.87, 28.81], [-2.91, 8.21, 28.68], [-2.3, 6.17, 28.74], [1.13, 9.32, 27.56], [-1.67, 8.58, 27.03], [-2.44, 6.3, 25.65], [0.21, 8.93, 25.93], [0.49, 6.86, 25.95], [-2.84, 3.77, 24.73], [-4.05, 7.99, 44.51], [-3.49, 10.36, 43.55], [-5.58, 7.58, 43.42], [-0.75, 11.01, 43.49], [-2.85, 12.74, 42.21], [-4.58, 7.84, 41.77], [-0.61, 11.03, 40.49], [-4.02, 12.44, 40.55], [-3.49, 10.34, 40.54], [-4.34, 7.9, 39.06], [-2.62, 12.78, 39.06], [-3.48, 10.34, 37.58], [-5.76, 7.55, 37.58], [-0.62, 11.03, 37.58], [-2.62, 12.78, 36.1], [-4.34, 7.9, 36.1], [-0.62, 11.03, 34.63], [-4.05, 12.43, 34.63], [-3.48, 10.34, 34.63], [-4.34, 7.9, 33.15], [-2.62, 12.78, 33.15], [-3.48, 10.34, 31.67], [-5.76, 7.55, 31.67], [-0.62, 11.03, 31.67], [-2.62, 12.78, 30.19], [-4.34, 7.9, 30.19], [-0.65, 11.06, 28.77], [-4.07, 12.43, 28.71], [-3.5, 10.33, 28.7], [-4.5, 7.76, 27.37], [-2.74, 12.78, 27.15], [-3.47, 10.43, 25.91], [-5.7, 7.53, 25.67], [-0.65, 10.94, 25.63], [-4.24, 8.28, 24.7]], "relaxed_positions_A": [[-1.1, 7.85, 6.69], [-3.31, 9.37, 6.98], [-1.1, 10.73, 7.48], [-0.8, 6.7, 7.75], [-3.73, 6.75, 8.13], [-1.44, 7.09, 9.26], [-3.07, 7.23, 9.58], [-3.36, 8.8, 9.77], [-1.02, 10.11, 10.44], [-3.41, 6.24, 10.78], [-1.16, 9.01, 12.82], [-3.52, 7.33, 13.14], [-1.17, 6.02, 13.73], [-1.47, 10.05, 13.99], [-3.09, 9.93, 14.36], [-0.81, 9.58, 15.45], [-3.76, 9.47, 15.82], [-3.46, 7.92, 16.08], [-1.23, 6.61, 16.67], [-3.44, 10.51, 16.99], [-1.11, 7.84, 18.91], [-3.28, 9.51, 19.4], [-1.07, 10.84, 19.97], [-0.82, 6.65, 19.93], [-3.77, 7.01, 20.51], [-1.41, 6.98, 21.42], [-2.94, 7.36, 21.93], [-3.03, 8.94, 22.16], [-0.79, 10.34, 22.8], [-3.23, 6.25, 23.03], [-5.67, 7.85, 6.69], [-3.31, 14.95, 6.98], [-5.67, 10.73, 7.48], [-5.37, 6.7, 7.75], [-3.73, 12.33, 8.13], [-1.44, 12.67, 9.26], [-3.07, 12.81, 9.58], [-3.36, 14.38, 9.77], [-5.59, 10.11, 10.44], [-3.41, 11.82, 10.78], [-5.73, 9.01, 12.82], [-3.52, 12.91, 13.14], [-1.17, 11.6, 13.73], [-6.04, 10.05, 13.99], [-7.66, 9.93, 14.36], [-5.38, 9.58, 15.45], [-3.76, 15.05, 15.82], [-3.46, 13.49, 16.08], [-1.23, 12.19, 16.67], [-8.01, 10.51, 16.99], [-5.77, 7.8, 18.96], [-3.3, 15.02, 19.46], [-5.64, 10.62, 20.24], [-5.38, 6.83, 20.17], [-3.85, 11.98, 21.49], [-1.48, 12.93, 21.6], [-2.93, 12.98, 22.44], [-3.47, 14.48, 22.39], [-5.48, 9.93, 22.95], [-2.48, 12.47, 23.92], [-5.67, 13.42, 6.69], [1.26, 3.79, 6.98], [3.47, 5.15, 7.48], [-5.37, 12.28, 7.75], [0.84, 1.17, 8.13], [-6.01, 12.67, 9.26], [-7.64, 12.81, 9.58], [1.21, 3.23, 9.77], [3.54, 4.53, 10.44], [-7.98, 11.82, 10.78], [-5.73, 14.58, 12.82], [1.05, 1.76, 13.14], [-5.74, 11.6, 13.73], [3.1, 4.47, 13.99], [1.48, 4.36, 14.36], [-5.38, 15.16, 15.45], [0.81, 3.89, 15.82], [1.11, 2.34, 16.08], [-5.8, 12.19, 16.67], [1.13, 4.94, 16.99], [-5.27, 13.16, 19.39], [1.16, 3.8, 19.32], [3.35, 5.09, 19.78], [-5.29, 12.14, 20.62], [-8.48, 11.93, 20.97], [-6.24, 12.68, 21.88], [-7.83, 12.65, 22.33], [0.86, 3.03, 22.37], [3.21, 4.33, 22.57], [-8.03, 11.8, 23.69], [-1.1, 2.27, 6.69], [1.26, 9.37, 6.98], [-1.1, 5.15, 7.48], [-0.8, 1.13, 7.75], [0.84, 6.75, 8.13], [3.13, 7.09, 9.26], [1.5, 7.23, 9.58], [1.21, 8.8, 9.77], [-1.02, 4.53, 10.44], [1.16, 6.24, 10.78], [-1.16, 3.43, 12.82], [1.05, 7.33, 13.14], [3.4, 6.02, 13.73], [-1.47, 4.47, 13.99], [-3.09, 4.36, 14.36], [-0.81, 4.01, 15.45], [0.81, 9.47, 15.82], [1.11, 7.92, 16.08], [3.34, 6.61, 16.67], [-3.44, 4.94, 16.99], [-0.91, 2.12, 19.16], [1.17, 9.32, 19.24], [-1.2, 5.17, 19.47], [3.72, 6.56, 20.28], [0.8, 6.6, 20.28], [2.9, 6.98, 21.67], [1.23, 7.07, 21.85], [0.94, 8.66, 21.89], [-1.35, 4.37, 22.54], [0.79, 5.99, 22.92], [-5.2, 12.16, 44.5], [-4.64, 14.53, 43.54], [-6.73, 11.75, 43.41], [-6.47, 9.61, 43.48], [-8.57, 11.34, 42.2], [-5.73, 12.01, 41.76], [-6.33, 9.62, 40.48], [3.96, 5.46, 40.54], [-4.64, 14.51, 40.54], [-5.48, 12.07, 39.05], [-8.34, 11.37, 39.05], [-4.63, 14.51, 37.57], [-6.91, 11.72, 37.57], [-6.34, 9.63, 37.57], [-8.34, 11.37, 36.09], [-5.48, 12.07, 36.09], [-6.34, 9.63, 34.62], [3.94, 5.45, 34.62], [-4.63, 14.51, 34.62], [-5.48, 12.07, 33.14], [-8.34, 11.37, 33.14], [-4.63, 14.51, 31.66], [-6.91, 11.72, 31.66], [-6.34, 9.63, 31.66], [-8.34, 11.37, 30.19], [-5.48, 12.07, 30.19], [-6.34, 9.6, 28.66], [3.96, 5.45, 28.71], [-4.64, 14.51, 28.7], [-5.65, 12.02, 27.35], [-8.53, 11.32, 27.08], [-4.53, 14.39, 25.77], [-6.88, 11.78, 25.65], [-6.55, 9.61, 25.66], [-5.27, 12.03, 24.62], [2.79, 5.19, 44.5], [-1.21, 1.98, 43.54], [1.26, 4.78, 43.41], [1.53, 2.64, 43.48], [-0.57, 4.37, 42.2], [2.27, 5.04, 41.76], [1.67, 2.65, 40.48], [-1.75, 4.06, 40.54], [-1.21, 1.97, 40.54], [2.51, 5.1, 39.05], [-0.34, 4.4, 39.05], [-1.2, 1.96, 37.57], [1.08, 4.75, 37.57], [1.66, 2.66, 37.57], [-0.34, 4.4, 36.09], [2.51, 5.1, 36.09], [1.66, 2.66, 34.62], [-1.77, 4.05, 34.62], [-1.2, 1.96, 34.62], [2.51, 5.1, 33.14], [-0.34, 4.4, 33.14], [-1.2, 1.96, 31.66], [1.08, 4.75, 31.66], [1.66, 2.66, 31.66], [-0.34, 4.4, 30.19], [2.51, 5.1, 30.19], [1.7, 2.61, 28.72], [-1.72, 4.07, 28.7], [-1.19, 1.98, 28.69], [2.24, 5.07, 27.54], [-0.59, 4.36, 26.99], [-1.07, 1.91, 25.67], [1.25, 4.81, 25.9], [1.57, 2.7, 25.86], [2.9, 5.09, 24.88], [-2.92, 3.8, 44.5], [-2.35, 6.16, 43.54], [0.12, 8.96, 43.41], [0.39, 6.82, 43.48], [-1.72, 8.55, 42.2], [1.13, 9.22, 41.76], [0.53, 6.84, 40.48], [-2.89, 8.25, 40.54], [-2.35, 6.15, 40.54], [1.37, 9.28, 39.05], [-1.49, 8.59, 39.05], [-2.34, 6.15, 37.57], [-0.06, 8.93, 37.57], [0.51, 6.84, 37.57], [-1.49, 8.59, 36.09], [1.37, 9.28, 36.09], [0.51, 6.84, 34.62], [-2.91, 8.24, 34.62], [-2.34, 6.15, 34.62], [1.37, 9.28, 33.14], [-1.49, 8.59, 33.14], [-2.34, 6.15, 31.66], [-0.06, 8.93, 31.66], [0.51, 6.84, 31.66], [-1.49, 8.59, 30.19], [1.37, 9.28, 30.19], [0.53, 6.85, 28.81], [-2.92, 8.21, 28.68], [-2.31, 6.16, 28.73], [1.13, 9.3, 27.53], [-1.67, 8.58, 27.03], [-2.48, 6.26, 25.7], [0.18, 8.9, 25.92], [0.48, 6.84, 25.93], [-2.88, 3.76, 24.71], [-4.06, 7.98, 44.5], [-3.5, 10.35, 43.54], [-5.59, 7.57, 43.41], [-0.76, 11.0, 43.48], [-2.86, 12.73, 42.2], [-4.58, 7.83, 41.76], [-0.61, 11.02, 40.48], [-4.03, 12.43, 40.54], [-3.5, 10.33, 40.54], [-4.34, 7.89, 39.05], [-2.63, 12.77, 39.05], [-3.48, 10.33, 37.57], [-5.77, 7.54, 37.57], [-0.63, 11.03, 37.57], [-2.63, 12.77, 36.09], [-4.34, 7.89, 36.09], [-0.63, 11.03, 34.62], [-4.06, 12.42, 34.62], [-3.48, 10.33, 34.62], [-4.34, 7.89, 33.14], [-2.63, 12.77, 33.14], [-3.48, 10.33, 31.66], [-5.77, 7.54, 31.66], [-0.63, 11.03, 31.66], [-2.63, 12.77, 30.19], [-4.34, 7.89, 30.19], [-0.65, 11.05, 28.76], [-4.08, 12.42, 28.71], [-3.51, 10.32, 28.69], [-4.5, 7.74, 27.36], [-2.74, 12.77, 27.15], [-3.49, 10.41, 25.91], [-5.73, 7.52, 25.67], [-0.67, 10.93, 25.63], [-4.27, 8.26, 24.69]], "largest_force_eV_per_A": 0.022}, "notes_on_the_results": {"warnings": ["BaZrO₃'s bare levels, and so the dipole, are those of its partly filled plane, and may be far from a real surface's. So may the line-up, where the crystals hardly bond.", "The joined cell has rearranged, moving an atom of O in BaSiO₃ by 1.4 Å, and another search could end elsewhere."]}, "run_times": ["structure search with the learned potential PET-MAD and D3 (260 atoms): 477 s on 16 vCPUs (AMD EPYC).", "r²SCAN+rVV10 potentials and edges of a bulk crystal in our DFT code, 2 runs (5 to 20 atoms): 5 to 14 s each on 16 vCPUs (AMD EPYC).", "HSE06 band edges of a bulk crystal in our DFT code, 2 runs (5 to 20 atoms): 5 to 12 s each on 16 vCPUs (AMD EPYC).", "r²SCAN+rVV10 relaxation of a slab in our DFT code, 3 runs (120 to 260 atoms): 59 to 571 s each on 16 vCPUs (AMD EPYC).", "r²SCAN+rVV10 single point of a slab in our DFT code, 3 runs (120 to 260 atoms): 45 to 366 s each on 16 vCPUs (AMD EPYC)."]}